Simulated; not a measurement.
{"material": "Pbca HfO₂(010) on 4H SiC(11-20)", "family": "junctions of semiconductors and insulators", "design": {"substrate": "SiC 4H", "film": "HfO2 Pbca", "fit": 1}, "method": "One abrupt interface between two stoichiometric slabs in vacuum, at 0 K, with the film strained to the substrate. Indices are on the axes of each space group's standard setting. Each crystal was relaxed beforehand in r²SCAN+rVV10 in VASP. The learned potential PET-MAD ranked its faces and endings, and with D3 chose the arrangement, and but for magnetic metals and some other magnets set the film's thinning and inner displacements and each slab's far face, which DFT holds as they are. r²SCAN+rVV10 in our DFT code (PAW, 480 eV, dipole correction) relaxed up to 6 Å on each side of the interface, and the same atoms of each slab alone, for up to three pairs of endings. The values are those of the pair with the highest work of separation less the cost of its two cuts, which is the potential's less what the bare slabs gain in DFT. Band edges are those of the unstrained bulk crystals in HSE06, plus any spin–orbit shift from r²SCAN in VASP, lined up by the atoms' potentials in each slab's middle, and followed to the interface along any field there.", "check_against_measurements": {"summary": "The valence offsets were compared with published measurements on 103 pairs, whatever face was measured, and the conduction offsets on 40, many of them derived from measured gaps. They were 0.91 and 0.93 eV off (root mean square). Half of the valence offsets were within 0.38 eV, but 19 missed by over 1 eV, and the worst by 3.9 eV. Sorted afterwards, those with a face that is said to be made neutral by a partly filled plane, or with a warning of a field, did no better than predicting no change, and those with a gap of over 6 eV were about 1.2 eV off. The work and the dipole are unchecked. About a fifth of the library was added after this comparison: most of its magnets, ordered alloys and semimetals, every crystal of over 24 atoms, and those with Pr, Nd or a noble gas.", "properties": {"valence offset": {"bar": "missed, with a mean error in a change of 0.92 eV, against a bar of 0.35 and 1.76 for predicting no change", "least_change_taken_as_resolved": "0.95 eV"}, "conduction offset": {"bar": "missed, with a mean error in a change of 0.70 eV, against a bar of 0.35 and 1.42 for predicting no change", "least_change_taken_as_resolved": "0.95 eV"}}}, "warnings": ["Nothing tests how far the two crystals would react in time, or whether this interface could be grown. Other faces, endings or oxygen contents can give very different values."], "caution": "Some of these results are doubtful; see the notes after them.", "substrate": {"formula": "SiC", "space_group": "P6_3mc (4H)", "lattice_lengths_A": [3.074, 3.074, 10.063], "face": "(11-20)", "cells_in_the_ending": 1, "outer_planes_before_relaxing": "Si₄C₄, Si₄C₄ at 1.5 Å", "on_the_relaxed_bare_face": "each element's outermost atom lies at a depth of 0.0 Å for C and 0.2 Å for Si", "hse06_gap_eV": 3.14, "r2scan_rvv10_gap_without_spin_orbit_coupling_eV": 2.57, "spin_orbit_coupling_included": false, "bare_ionisation_energy_eV": 6.57, "bare_electron_affinity_eV": 3.43}, "film": {"formula": "HfO2", "space_group": "Pbca", "lattice_lengths_A": [5.037, 9.968, 5.214], "face": "(010)", "cells_in_the_ending": 1, "outer_planes_before_relaxing": "O₂, Hf₂ at 0.9 Å, O₂ at 1.8 Å, O₂ at 2.3 Å", "on_the_relaxed_bare_face": "each element's outermost atom lies at a depth of 0.0 Å for O and 1.1 Å for Hf", "note": "The lattice lengths are the unstrained crystal's, and the bare levels the strained film's.", "hse06_gap_eV": 6.01, "r2scan_rvv10_gap_without_spin_orbit_coupling_eV": 4.88, "spin_orbit_coupling_included": true, "bare_ionisation_energy_eV": 9.2, "bare_electron_affinity_eV": 3.19}, "fit": "2 cells of HfO₂(010) on 1 of SiC(11-20), with [001] along [1-100], in 53.6 Å² and 192 atoms; the film is strained by +2.1% and −0.1% in the plane and −0.9% along its normal", "values": {"valence_offset_eV": -2.9, "conduction_offset_eV": -0.04, "work_of_separation_J_per_m2": 4.31, "shortest_distance_across_A": 1.66, "interface_dipole_eV": -0.27, "alignment": "between types I and II, as the two conduction edges are nearly level"}, "standard_errors": {}, "definitions": {"valence_offset_eV": "The film's valence edge less the substrate's.", "conduction_offset_eV": "The film's conduction edge less the substrate's.", "work_of_separation_J_per_m2": "The energy to part the interface into two relaxed slabs, with the film still strained.", "shortest_distance_across_A": "The shortest distance between an atom of the substrate and one of the film.", "interface_dipole_eV": "How far joining raises the film's levels against the substrate's, from where a common vacuum level puts them."}, "search": ["the learned potential PET-MAD, with D3's dispersion, relaxed 32 placings, and has a work of separation of 4.25 J/m² for this one", "SiC ends, before relaxing and in one cell of its face, in Si₄C₄, Si₄C₄ at 1.5 Å", "HfO₂ ends, before relaxing and in one cell of its face, in O₂, Hf₂ at 0.9 Å, O₂ at 1.8 Å, O₂ at 2.3 Å"], "other_endings": [], "bonding": "shortest distance across 1.66 Å (O–Si, the film's atom first); contacts within 1.17 times their covalent radii and 0.7 Å of both atoms' shortest: O–Si 7.5 per nm² at 1.66–1.70 Å, Hf–C 7.5 per nm² at 2.25–2.34 Å", "structure": {"cell_A": [[5.324, 0.0, 0.0], [0.0, 10.063, 0.0], [0.0, 0.0, 50.4]], "symbols": "Si Si Si Si C C C C Si Si Si Si C C C C Si Si Si Si C C C C Si Si Si Si C C C C Si Si Si Si C C C C Si Si Si Si C C C C Si Si Si Si C C C C Si Si Si Si C C C C Si Si Si Si C C C C Si Si Si Si C C C C Si Si Si Si C C C C Si Si Si Si C C C C O O Hf Hf O O O O Hf Hf O O O O Hf Hf O O O O Hf Hf O O O O Hf Hf O O O O Hf Hf O O O O Hf Hf O O O O Hf Hf O O O O Hf Hf O O O O Hf Hf O O O O Hf Hf O O O O Hf Hf O O O O Hf Hf O O O O Hf Hf O O O O Hf Hf O O O O Hf Hf O O", "substrate_atoms": 96, "positions_from_the_learned_potential_A": [[2.85, 0.12, 6.87], [2.47, 5.15, 6.87], [1.08, 2.62, 6.89], [4.24, 7.65, 6.9], [2.64, 1.85, 6.62], [2.68, 6.88, 6.63], [0.9, 4.35, 6.71], [4.42, 9.38, 6.71], [0.02, 10.05, 8.14], [5.3, 5.02, 8.14], [3.54, 2.51, 8.12], [1.78, 7.54, 8.12], [5.3, 1.87, 8.16], [0.02, 6.9, 8.16], [3.55, 4.39, 8.16], [1.77, 9.42, 8.16], [2.67, 10.06, 9.73], [2.65, 5.03, 9.73], [0.88, 2.52, 9.73], [4.44, 7.55, 9.73], [2.66, 1.89, 9.7], [2.66, 6.92, 9.7], [0.87, 4.41, 9.71], [4.45, 9.44, 9.72], [0.0, 10.06, 11.25], [5.32, 5.03, 11.25], [3.55, 2.51, 11.24], [1.78, 7.54, 11.25], [5.32, 1.88, 11.25], [0.0, 6.91, 11.25], [3.55, 4.41, 11.25], [1.78, 9.44, 11.25], [2.66, 10.06, 12.79], [2.66, 5.03, 12.79], [0.89, 2.52, 12.79], [4.44, 7.55, 12.79], [2.66, 1.88, 12.79], [2.66, 6.92, 12.79], [0.89, 4.41, 12.79], [4.44, 9.44, 12.79], [0.0, 10.06, 14.32], [0.0, 5.03, 14.32], [3.55, 2.52, 14.32], [1.77, 7.55, 14.32], [0.0, 1.88, 14.32], [0.0, 6.92, 14.32], [3.55, 4.41, 14.32], [1.77, 9.44, 14.32], [2.66, 10.06, 15.86], [2.66, 5.03, 15.86], [0.89, 2.52, 15.86], [4.44, 7.55, 15.86], [2.66, 1.88, 15.86], [2.66, 6.92, 15.86], [0.89, 4.41, 15.86], [4.44, 9.44, 15.86], [0.0, 10.06, 17.4], [0.0, 5.03, 17.4], [3.55, 2.52, 17.4], [1.77, 7.55, 17.4], [0.0, 1.88, 17.4], [0.0, 6.92, 17.4], [3.55, 4.41, 17.4], [1.77, 9.44, 17.4], [2.66, 10.06, 18.94], [2.66, 5.03, 18.94], [0.88, 2.51, 18.94], [4.45, 7.55, 18.95], [2.66, 1.88, 18.92], [2.67, 6.92, 18.93], [0.89, 4.41, 18.92], [4.44, 9.44, 18.93], [0.0, 10.06, 20.46], [5.32, 5.03, 20.45], [3.54, 2.52, 20.45], [1.8, 7.55, 20.47], [5.31, 1.88, 20.46], [0.02, 6.92, 20.48], [3.54, 4.41, 20.47], [1.78, 9.44, 20.48], [2.66, 10.05, 22.04], [2.65, 5.03, 22.04], [0.86, 2.52, 22.03], [4.5, 7.54, 22.06], [2.62, 1.88, 21.96], [2.71, 6.92, 22.0], [0.88, 4.41, 21.97], [4.44, 9.43, 21.99], [0.03, 0.03, 23.48], [5.26, 5.06, 23.45], [3.54, 2.53, 23.41], [1.85, 7.57, 23.52], [5.28, 1.88, 23.51], [0.1, 6.91, 23.61], [3.52, 4.4, 23.58], [1.78, 9.45, 23.59], [1.59, 9.24, 43.77], [0.63, 1.69, 43.78], [0.14, 0.06, 42.77], [2.08, 2.58, 42.77], [3.65, 1.27, 41.99], [3.89, 3.79, 41.99], [1.12, 1.2, 41.35], [1.1, 8.75, 41.35], [4.86, 2.48, 40.55], [2.69, 10.03, 40.54], [3.12, 3.11, 39.61], [4.43, 0.59, 39.61], [1.79, 0.57, 38.79], [0.43, 3.09, 38.79], [5.3, 10.01, 37.86], [2.25, 2.47, 37.86], [3.7, 8.8, 36.97], [3.84, 1.25, 36.97], [1.18, 3.75, 36.49], [1.04, 1.23, 36.49], [4.91, 2.53, 35.6], [2.64, 0.02, 35.6], [3.1, 1.91, 34.67], [4.44, 9.46, 34.67], [1.77, 9.46, 33.85], [0.44, 1.91, 33.85], [5.3, 0.01, 32.92], [2.25, 2.53, 32.92], [3.7, 1.23, 32.03], [3.84, 3.74, 32.03], [1.18, 1.25, 31.55], [1.04, 8.8, 31.55], [4.91, 2.46, 30.66], [2.64, 10.02, 30.66], [3.16, 3.17, 29.64], [4.4, 0.6, 29.67], [1.75, 0.57, 28.89], [0.45, 3.05, 28.92], [5.28, 10.0, 27.96], [2.37, 2.36, 28.01], [3.67, 8.78, 27.03], [3.89, 1.25, 27.04], [1.41, 3.69, 26.82], [1.09, 1.17, 26.55], [5.23, 2.56, 25.66], [2.63, 10.06, 25.63], [2.99, 1.94, 24.85], [4.49, 9.49, 24.79], [1.59, 4.21, 43.77], [0.63, 6.72, 43.78], [0.14, 5.09, 42.77], [2.08, 7.61, 42.77], [3.65, 6.3, 41.99], [3.89, 8.82, 41.99], [1.12, 6.23, 41.35], [1.1, 3.72, 41.35], [4.86, 7.52, 40.55], [2.69, 5.0, 40.54], [3.12, 8.14, 39.61], [4.43, 5.62, 39.61], [1.79, 5.6, 38.79], [0.43, 8.12, 38.79], [5.3, 4.98, 37.86], [2.25, 7.5, 37.86], [3.7, 3.77, 36.97], [3.84, 6.28, 36.97], [1.18, 8.78, 36.49], [1.04, 6.26, 36.49], [4.91, 7.56, 35.6], [2.64, 5.05, 35.6], [3.1, 6.94, 34.67], [4.44, 4.42, 34.67], [1.77, 4.43, 33.85], [0.44, 6.94, 33.85], [5.3, 5.04, 32.92], [2.25, 7.56, 32.92], [3.7, 6.26, 32.03], [3.84, 8.78, 32.03], [1.18, 6.28, 31.55], [1.04, 3.77, 31.55], [4.91, 7.5, 30.66], [2.64, 4.98, 30.66], [3.1, 8.14, 29.68], [4.42, 5.63, 29.68], [1.75, 5.64, 28.92], [0.42, 8.14, 28.89], [5.3, 4.93, 28.01], [2.21, 7.48, 27.96], [3.96, 3.82, 26.71], [3.71, 6.23, 26.99], [1.14, 8.74, 26.52], [0.92, 6.23, 26.6], [4.83, 7.53, 25.72], [2.54, 5.01, 25.62], [2.78, 7.01, 24.81], [0.73, 4.34, 24.71]], "relaxed_positions_A": [[2.85, 0.12, 6.87], [2.47, 5.15, 6.87], [1.08, 2.62, 6.89], [4.24, 7.65, 6.9], [2.64, 1.85, 6.62], [2.68, 6.88, 6.63], [0.9, 4.35, 6.71], [4.42, 9.38, 6.71], [0.02, 10.05, 8.14], [5.3, 5.02, 8.14], [3.54, 2.51, 8.12], [1.78, 7.54, 8.12], [5.3, 1.87, 8.16], [0.02, 6.9, 8.16], [3.55, 4.39, 8.16], [1.77, 9.42, 8.16], [2.67, 10.06, 9.73], [2.65, 5.03, 9.73], [0.88, 2.52, 9.73], [4.44, 7.55, 9.73], [2.66, 1.89, 9.7], [2.66, 6.92, 9.7], [0.87, 4.41, 9.71], [4.45, 9.44, 9.72], [0.0, 10.06, 11.25], [5.32, 5.03, 11.25], [3.55, 2.51, 11.24], [1.78, 7.54, 11.25], [5.32, 1.88, 11.25], [0.0, 6.91, 11.25], [3.55, 4.41, 11.25], [1.78, 9.44, 11.25], [2.66, 10.06, 12.79], [2.66, 5.03, 12.79], [0.89, 2.52, 12.79], [4.44, 7.55, 12.79], [2.66, 1.88, 12.79], [2.66, 6.92, 12.79], [0.89, 4.41, 12.79], [4.44, 9.44, 12.79], [0.0, 10.06, 14.32], [0.0, 5.03, 14.32], [3.55, 2.52, 14.32], [1.77, 7.55, 14.32], [0.0, 1.88, 14.32], [0.0, 6.92, 14.32], [3.55, 4.41, 14.32], [1.77, 9.44, 14.32], [2.66, 10.06, 15.86], [2.66, 5.03, 15.86], [0.89, 2.52, 15.86], [4.44, 7.55, 15.86], [2.66, 1.88, 15.86], [2.66, 6.92, 15.86], [0.89, 4.41, 15.86], [4.44, 9.44, 15.86], [0.0, 10.06, 17.4], [0.0, 5.03, 17.4], [3.55, 2.52, 17.4], [1.77, 7.55, 17.4], [0.0, 1.88, 17.4], [0.0, 6.92, 17.4], [3.55, 4.41, 17.4], [1.77, 9.44, 17.4], [2.66, 10.06, 18.94], [2.66, 5.03, 18.94], [0.88, 2.51, 18.94], [4.45, 7.55, 18.94], [2.66, 1.88, 18.93], [2.67, 6.92, 18.94], [0.88, 4.41, 18.93], [4.44, 9.44, 18.93], [0.0, 10.06, 20.47], [5.32, 5.03, 20.45], [3.54, 2.52, 20.45], [1.8, 7.55, 20.48], [5.31, 1.89, 20.47], [0.02, 6.92, 20.49], [3.54, 4.41, 20.48], [1.78, 9.44, 20.48], [2.66, 10.05, 22.04], [2.65, 5.04, 22.04], [0.86, 2.52, 22.03], [4.49, 7.55, 22.06], [2.62, 1.88, 21.97], [2.71, 6.92, 22.02], [0.87, 4.41, 21.98], [4.44, 9.43, 22.01], [0.02, 0.03, 23.49], [5.27, 5.05, 23.46], [3.54, 2.53, 23.41], [1.84, 7.58, 23.53], [5.28, 1.88, 23.53], [0.1, 6.9, 23.62], [3.52, 4.4, 23.6], [1.77, 9.45, 23.6], [1.58, 9.24, 43.77], [0.62, 1.7, 43.77], [0.13, 0.07, 42.76], [2.07, 2.58, 42.76], [3.64, 1.28, 41.98], [3.88, 3.8, 41.98], [1.11, 1.21, 41.35], [1.09, 8.75, 41.34], [4.85, 2.49, 40.54], [2.67, 10.04, 40.54], [3.1, 3.11, 39.6], [4.42, 0.6, 39.6], [1.78, 0.58, 38.79], [0.42, 3.09, 38.78], [5.29, 10.02, 37.85], [2.23, 2.47, 37.85], [3.69, 8.8, 36.96], [3.83, 1.25, 36.96], [1.17, 3.75, 36.48], [1.03, 1.24, 36.48], [4.9, 2.53, 35.59], [2.63, 0.02, 35.59], [3.09, 1.92, 34.66], [4.42, 9.46, 34.66], [1.76, 9.46, 33.85], [0.43, 1.92, 33.84], [5.29, 0.02, 32.92], [2.23, 2.54, 32.92], [3.69, 1.24, 32.02], [3.83, 3.75, 32.02], [1.17, 1.26, 31.55], [1.03, 8.8, 31.54], [4.89, 2.47, 30.65], [2.62, 10.02, 30.65], [3.13, 3.15, 29.66], [4.4, 0.58, 29.71], [1.75, 0.57, 28.9], [0.42, 3.05, 28.93], [5.27, 10.01, 27.95], [2.37, 2.37, 27.99], [3.65, 8.8, 27.05], [3.9, 1.26, 27.08], [1.39, 3.71, 26.84], [1.09, 1.19, 26.57], [5.22, 2.57, 25.67], [2.62, 10.06, 25.62], [3.01, 1.95, 24.88], [4.49, 9.5, 24.82], [1.58, 4.21, 43.77], [0.62, 6.73, 43.77], [0.13, 5.1, 42.76], [2.07, 7.61, 42.76], [3.64, 6.31, 41.98], [3.88, 8.83, 41.98], [1.11, 6.24, 41.35], [1.09, 3.72, 41.34], [4.85, 7.52, 40.54], [2.67, 5.01, 40.54], [3.1, 8.14, 39.6], [4.42, 5.63, 39.6], [1.78, 5.61, 38.79], [0.42, 8.12, 38.78], [5.29, 4.99, 37.85], [2.23, 7.5, 37.85], [3.69, 3.77, 36.96], [3.83, 6.29, 36.96], [1.17, 8.78, 36.48], [1.03, 6.27, 36.48], [4.9, 7.57, 35.59], [2.63, 5.05, 35.59], [3.09, 6.95, 34.66], [4.42, 4.43, 34.66], [1.76, 4.43, 33.85], [0.43, 6.95, 33.84], [5.29, 5.05, 32.92], [2.23, 7.57, 32.92], [3.69, 6.27, 32.02], [3.83, 8.78, 32.02], [1.17, 6.29, 31.55], [1.03, 3.77, 31.54], [4.89, 7.5, 30.65], [2.62, 4.99, 30.65], [3.08, 8.13, 29.7], [4.42, 5.62, 29.71], [1.75, 5.63, 28.94], [0.41, 8.13, 28.9], [5.29, 4.94, 28.0], [2.2, 7.49, 27.95], [3.94, 3.82, 26.74], [3.71, 6.24, 27.02], [1.12, 8.76, 26.55], [0.91, 6.24, 26.63], [4.82, 7.54, 25.71], [2.53, 5.01, 25.62], [2.77, 7.03, 24.85], [0.73, 4.34, 24.73]], "largest_force_eV_per_A": 0.032}, "notes_on_the_results": {"warnings": ["The joined cell has rearranged, moving an atom of O in HfO₂ by 1.6 Å, and another search could end elsewhere.", "Alone, the slab of HfO₂ has rearranged, moving an atom of O by 2.2 Å. Its bare levels are that slab's, and the work is measured against it."]}, "run_times": ["structure search with the learned potential PET-MAD and D3 (192 atoms): 936 s on 16 vCPUs (AMD EPYC).", "r²SCAN+rVV10 potentials and edges of a bulk crystal in our DFT code, 2 runs (8 to 24 atoms): 9 to 12 s each on 16 vCPUs (AMD EPYC, Intel Xeon).", "HSE06 band edges of a bulk crystal in our DFT code (8 atoms): 6 s on 16 vCPUs (AMD EPYC).", "HSE06 band edges of a bulk crystal in our DFT code (24 atoms): 25 s on 60 vCPUs (AMD EPYC).", "r²SCAN+rVV10 relaxation of a slab in our DFT code, 3 runs (96 to 192 atoms): 62 to 997 s each on 16 vCPUs (AMD EPYC, Intel Xeon).", "r²SCAN+rVV10 single point of a slab in our DFT code, 3 runs (96 to 192 atoms): 16 to 139 s each on 16 vCPUs (AMD EPYC)."]}